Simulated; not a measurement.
{"material": "Fm-3m MgSe(100) on Pnma Ca₂Ge(001)", "family": "junctions of semiconductors and insulators", "design": {"substrate": "Ca2Ge", "film": "MgSe", "fit": 1}, "method": "One abrupt interface between two stoichiometric slabs in vacuum, at 0 K, with the film strained to the substrate. Indices are on the axes of each space group's standard setting. Each crystal was relaxed beforehand in r²SCAN+rVV10 in VASP. The learned potential PET-MAD ranked its faces and endings, and with D3 chose the arrangement, and but for magnetic metals and some other magnets set the film's thinning and inner displacements and each slab's far face, which DFT holds as they are. r²SCAN+rVV10 in our DFT code (PAW, 480 eV, dipole correction) relaxed up to 6 Å on each side of the interface, and the same atoms of each slab alone, for up to three pairs of endings. The values are those of the pair with the highest work of separation less the cost of its two cuts, which is the potential's less what the bare slabs gain in DFT. Band edges are those of the unstrained bulk crystals in HSE06, plus any spin–orbit shift from r²SCAN in VASP, lined up by the atoms' potentials in each slab's middle, and followed to the interface along any field there.", "check_against_measurements": {"summary": "The valence offsets were compared with published measurements on 103 pairs, whatever face was measured, and the conduction offsets on 40, many of them derived from measured gaps. They were 0.91 and 0.93 eV off (root mean square). Half of the valence offsets were within 0.38 eV, but 19 missed by over 1 eV, and the worst by 3.9 eV. Sorted afterwards, those with a face that is said to be made neutral by a partly filled plane, or with a warning of a field, did no better than predicting no change, and those with a gap of over 6 eV were about 1.2 eV off. The work and the dipole are unchecked. About a fifth of the library was added after this comparison: most of its magnets, ordered alloys and semimetals, every crystal of over 24 atoms, and those with Pr, Nd or a noble gas.", "properties": {"valence offset": {"bar": "missed, with a mean error in a change of 0.92 eV, against a bar of 0.35 and 1.76 for predicting no change", "least_change_taken_as_resolved": "0.95 eV"}, "conduction offset": {"bar": "missed, with a mean error in a change of 0.70 eV, against a bar of 0.35 and 1.42 for predicting no change", "least_change_taken_as_resolved": "0.95 eV"}}}, "known_limit": "Our DFT code often warns that a k-mesh, which is shifted off Γ, lacks the crystal's symmetry. For 107 bulk crystals with that warning, the HSE06 gaps were within 0.1 eV of VASP's. Its effect on the slabs is untested.", "warnings": ["Nothing tests how far the two crystals would react in time, or whether this interface could be grown. Other faces, endings or oxygen contents can give very different values."], "substrate": {"formula": "Ca2Ge", "space_group": "Pnma", "lattice_lengths_A": [7.615, 4.823, 8.999], "face": "(001)", "cells_in_the_ending": 1, "outer_planes_before_relaxing": "Ca, CaGe at 0.8 Å, CaGe at 2.4 Å", "on_the_relaxed_bare_face": "each element's outermost atom lies at a depth of 0.0 Å for Ca and 0.7 Å for Ge", "hse06_gap_eV": 0.69, "r2scan_rvv10_gap_without_spin_orbit_coupling_eV": 0.56, "spin_orbit_coupling_included": true, "bare_ionisation_energy_eV": 2.73, "bare_electron_affinity_eV": 2.03}, "film": {"formula": "MgSe", "space_group": "Fm-3m", "lattice_lengths_A": [5.451, 5.451, 5.451], "face": "(100)", "cells_in_the_ending": 1, "outer_planes_before_relaxing": "MgSe, MgSe at 2.7 Å", "on_the_relaxed_bare_face": "each element's outermost atom lies at a depth of 0.0 Å for Se and 0.2 Å for Mg", "note": "The lattice lengths are the unstrained crystal's, and the bare levels the strained film's.", "hse06_gap_eV": 2.54, "r2scan_rvv10_gap_without_spin_orbit_coupling_eV": 2.47, "spin_orbit_coupling_included": true, "bare_ionisation_energy_eV": 5.51, "bare_electron_affinity_eV": 2.98}, "fit": "10 cells of MgSe(100) on 4 of Ca₂Ge(001), with [011] along [100], in 146.9 Å² and 260 atoms; the film is strained by +0.1% and −1.2% in the plane and +0.5% along its normal", "values": {"valence_offset_eV": -2.14, "conduction_offset_eV": -0.29, "work_of_separation_J_per_m2": 0.78, "shortest_distance_across_A": 2.63, "interface_dipole_eV": 0.65, "alignment": "staggered (type II), with the lower conduction edge in MgSe and the higher valence edge in Ca₂Ge"}, "standard_errors": {}, "definitions": {"valence_offset_eV": "The film's valence edge less the substrate's.", "conduction_offset_eV": "The film's conduction edge less the substrate's.", "work_of_separation_J_per_m2": "The energy to part the interface into two relaxed slabs, with the film still strained.", "shortest_distance_across_A": "The shortest distance between an atom of the substrate and one of the film.", "interface_dipole_eV": "How far joining raises the film's levels against the substrate's, from where a common vacuum level puts them."}, "search": ["the learned potential PET-MAD, with D3's dispersion, relaxed 32 placings, and has a work of separation of 0.98 J/m² for this one", "Ca₂Ge ends, before relaxing and in one cell of its face, in Ca, CaGe at 0.8 Å, CaGe at 2.4 Å", "MgSe ends, before relaxing and in one cell of its face, in MgSe, MgSe at 2.7 Å"], "other_endings": [], "bonding": "shortest distance across 2.63 Å (Mg–Ge, the film's atom first); contacts within 1.17 times their covalent radii and 0.7 Å of both atoms' shortest: Mg–Ge 2.7 per nm² at 2.63–2.74 Å, Se–Ca 8.2 per nm² at 2.96–3.28 Å, Mg–Ca 4.1 per nm² at 3.38–3.63 Å", "structure": {"cell_A": [[0.0, 7.615, 0.0], [-19.291, 0.0, 0.0], [0.0, 0.0, 53.76]], "symbols": "Ca Ge Ca Ca Ge Ca Ca Ge Ca Ca Ge Ca Ca Ge Ca Ca Ge Ca Ca Ge Ca Ca Ge Ca Ca Ge Ca Ca Ge Ca Ca Ge Ca Ca Ge Ca Ca Ge Ca Ca Ge Ca Ca Ge Ca Ca Ge Ca Ca Ge Ca Ca Ge Ca Ca Ge Ca Ca Ge Ca Ca Ge Ca Ca Ge Ca Ca Ge Ca Ca Ge Ca Ca Ge Ca Ca Ge Ca Ca Ge Ca Ca Ge Ca Ca Ge Ca Ca Ge Ca Ca Ge Ca Ca Ge Ca Ca Ge Ca Ca Ge Ca Ca Ge Ca Ca Ge Ca Ca Ge Ca Ca Ge Ca Ca Ge Ca Ca Ge Ca Mg Se Mg Se Mg Se Mg Se Mg Se Mg Se Mg Se Mg Se Mg Se Mg Se Mg Se Mg Se Mg Se Mg Se Mg Se Mg Se Mg Se Mg Se Mg Se Mg Se Mg Se Mg Se Mg Se Mg Se Mg Se Mg Se Mg Se Mg Se Mg Se Mg Se Mg Se Mg Se Mg Se Mg Se Mg Se Mg Se Mg Se Mg Se Mg Se Mg Se Mg Se Mg Se Mg Se Mg Se Mg Se Mg Se Mg Se Mg Se Mg Se Mg Se Mg Se Mg Se Mg Se Mg Se Mg Se Mg Se Mg Se Mg Se Mg Se Mg Se Mg Se Mg Se Mg Se Mg Se Mg Se Mg Se Mg Se Mg Se Mg Se Mg Se", "substrate_atoms": 120, "positions_from_the_learned_potential_A": [[-10.85, 3.53, 6.82], [-13.27, 1.95, 7.48], [-13.27, 6.62, 7.47], [-10.85, 1.08, 8.98], [-10.86, 5.69, 9.1], [-13.26, 3.7, 9.87], [-13.26, 7.52, 11.15], [-10.85, 1.93, 11.82], [-10.85, 4.98, 12.07], [-13.26, 2.63, 13.44], [-13.26, 5.68, 13.68], [-10.85, 0.14, 14.36], [-10.85, 3.95, 15.65], [-13.26, 1.88, 16.32], [-13.26, 6.44, 16.57], [-10.85, 1.17, 17.94], [-10.85, 5.74, 18.18], [-13.26, 3.67, 18.86], [-13.26, 7.47, 20.15], [-10.85, 1.93, 20.82], [-10.85, 4.98, 21.06], [-13.26, 2.63, 22.44], [-13.26, 5.68, 22.68], [-10.86, 0.13, 23.41], [-10.88, 3.8, 24.63], [-13.27, 1.81, 25.22], [-13.26, 6.44, 25.5], [-10.97, 0.92, 27.17], [-10.91, 5.55, 26.99], [-13.26, 3.79, 27.65], [-6.03, 3.53, 6.82], [-8.44, 1.95, 7.48], [-8.45, 6.62, 7.47], [-6.03, 1.08, 8.98], [-6.04, 5.69, 9.1], [-8.44, 3.7, 9.87], [-8.44, 7.52, 11.15], [-6.03, 1.93, 11.82], [-6.03, 4.98, 12.07], [-8.44, 2.63, 13.44], [-8.44, 5.68, 13.68], [-6.03, 0.14, 14.36], [-6.03, 3.95, 15.65], [-8.44, 1.88, 16.32], [-8.44, 6.44, 16.57], [-6.03, 1.17, 17.94], [-6.03, 5.74, 18.18], [-8.44, 3.67, 18.86], [-8.44, 7.47, 20.15], [-6.03, 1.93, 20.82], [-6.03, 4.98, 21.06], [-8.44, 2.63, 22.44], [-8.44, 5.68, 22.68], [-6.07, 0.09, 23.43], [-6.06, 3.83, 24.72], [-8.47, 1.83, 25.31], [-8.49, 6.47, 25.57], [-6.03, 0.96, 27.19], [-6.13, 5.63, 27.06], [-8.62, 3.77, 27.64], [-1.21, 3.53, 6.82], [-3.62, 1.95, 7.48], [-3.63, 6.62, 7.47], [-1.21, 1.08, 8.98], [-1.21, 5.69, 9.1], [-3.62, 3.7, 9.87], [-3.61, 7.52, 11.15], [-1.21, 1.93, 11.82], [-1.21, 4.98, 12.07], [-3.62, 2.63, 13.44], [-3.62, 5.68, 13.68], [-1.21, 0.14, 14.36], [-1.21, 3.95, 15.65], [-3.62, 1.88, 16.32], [-3.62, 6.44, 16.57], [-1.21, 1.17, 17.94], [-1.21, 5.74, 18.18], [-3.62, 3.67, 18.86], [-3.62, 7.47, 20.15], [-1.21, 1.93, 20.82], [-1.21, 4.98, 21.06], [-3.62, 2.63, 22.44], [-3.62, 5.68, 22.68], [-1.15, 0.1, 23.44], [-1.17, 3.84, 24.71], [-3.62, 1.88, 25.46], [-3.62, 6.47, 25.58], [-1.2, 0.97, 27.18], [-1.11, 5.63, 27.04], [-3.62, 4.02, 27.84], [-15.67, 3.53, 6.82], [-18.09, 1.95, 7.48], [-18.09, 6.62, 7.47], [-15.68, 1.08, 8.98], [-15.68, 5.69, 9.1], [-18.09, 3.7, 9.87], [-18.08, 7.52, 11.15], [-15.67, 1.93, 11.82], [-15.67, 4.98, 12.07], [-18.09, 2.63, 13.44], [-18.09, 5.68, 13.68], [-15.67, 0.14, 14.36], [-15.67, 3.95, 15.65], [-18.09, 1.88, 16.32], [-18.09, 6.44, 16.57], [-15.67, 1.17, 17.94], [-15.67, 5.74, 18.18], [-18.09, 3.67, 18.86], [-18.09, 7.47, 20.15], [-15.67, 1.93, 20.82], [-15.67, 4.98, 21.06], [-18.09, 2.63, 22.44], [-18.09, 5.68, 22.68], [-15.65, 0.13, 23.41], [-15.64, 3.8, 24.63], [-18.06, 1.83, 25.31], [-18.04, 6.47, 25.56], [-15.56, 0.92, 27.16], [-15.61, 5.55, 26.98], [-17.89, 3.77, 27.64], [-15.19, 2.56, 46.73], [-17.12, 4.46, 46.94], [-17.12, 4.47, 44.2], [-15.2, 2.56, 44.09], [-15.19, 2.56, 41.39], [-17.12, 4.47, 41.39], [-17.12, 4.47, 38.65], [-15.19, 2.56, 38.65], [-15.19, 2.56, 35.91], [-17.12, 4.47, 35.91], [-17.13, 4.56, 33.17], [-15.19, 2.54, 33.08], [-19.08, 2.46, 30.7], [-17.31, 4.49, 30.39], [-11.33, 2.56, 46.73], [-13.26, 4.46, 46.94], [-13.26, 4.47, 44.2], [-11.34, 2.56, 44.09], [-11.33, 2.56, 41.39], [-13.26, 4.47, 41.39], [-13.26, 4.47, 38.65], [-11.33, 2.56, 38.65], [-11.33, 2.56, 35.91], [-13.26, 4.47, 35.91], [-13.27, 4.56, 33.14], [-11.34, 2.53, 33.08], [-15.23, 2.59, 30.5], [-13.27, 4.64, 30.4], [-7.47, 2.56, 46.73], [-9.4, 4.46, 46.94], [-9.41, 4.47, 44.2], [-7.48, 2.56, 44.09], [-7.48, 2.56, 41.39], [-9.41, 4.47, 41.39], [-9.41, 4.47, 38.65], [-7.48, 2.56, 38.65], [-7.48, 2.56, 35.91], [-9.41, 4.47, 35.91], [-9.41, 4.55, 33.18], [-7.51, 2.52, 33.21], [-11.28, 2.57, 30.5], [-9.24, 4.47, 30.4], [-3.61, 2.56, 46.73], [-5.54, 4.46, 46.94], [-5.55, 4.47, 44.2], [-3.62, 2.56, 44.09], [-3.62, 2.56, 41.39], [-5.55, 4.47, 41.39], [-5.55, 4.47, 38.65], [-3.62, 2.56, 38.65], [-3.62, 2.56, 35.91], [-5.55, 4.47, 35.91], [-5.58, 4.48, 33.19], [-3.62, 2.5, 33.29], [-7.44, 2.46, 30.7], [-5.44, 4.32, 30.39], [-19.05, 2.56, 46.73], [-1.68, 4.46, 46.94], [-1.69, 4.47, 44.2], [-19.05, 2.56, 44.09], [-19.05, 2.56, 41.39], [-1.69, 4.47, 41.39], [-1.69, 4.47, 38.65], [-19.05, 2.56, 38.65], [-19.05, 2.56, 35.91], [-1.69, 4.47, 35.91], [-1.66, 4.49, 33.2], [-19.02, 2.52, 33.22], [-3.62, 2.43, 30.81], [-1.8, 4.32, 30.39], [-15.19, 6.37, 46.73], [-17.12, 0.65, 46.94], [-17.12, 0.66, 44.2], [-15.2, 6.37, 44.09], [-15.19, 6.37, 41.39], [-17.12, 0.66, 41.39], [-17.12, 0.66, 38.65], [-15.19, 6.37, 38.65], [-15.19, 6.37, 35.91], [-17.12, 0.66, 35.91], [-17.11, 0.58, 33.3], [-15.2, 6.43, 33.02], [-0.04, 6.24, 29.56], [-17.19, 0.85, 29.69], [-11.33, 6.37, 46.73], [-13.26, 0.65, 46.94], [-13.26, 0.66, 44.2], [-11.34, 6.37, 44.09], [-11.33, 6.37, 41.39], [-13.26, 0.66, 41.39], [-13.26, 0.66, 38.65], [-11.33, 6.37, 38.65], [-11.33, 6.37, 35.91], [-13.26, 0.66, 35.91], [-13.27, 0.61, 33.31], [-11.33, 6.43, 33.01], [-15.4, 6.17, 29.61], [-13.25, 1.1, 29.37], [-7.47, 6.37, 46.73], [-9.4, 0.65, 46.94], [-9.41, 0.66, 44.2], [-7.48, 6.37, 44.09], [-7.48, 6.37, 41.39], [-9.41, 0.66, 41.39], [-9.41, 0.66, 38.65], [-7.48, 6.37, 38.65], [-7.48, 6.37, 35.91], [-9.41, 0.66, 35.91], [-9.42, 0.58, 33.3], [-7.47, 6.39, 33.09], [-11.14, 6.17, 29.61], [-9.31, 0.83, 29.69], [-3.61, 6.37, 46.73], [-5.54, 0.65, 46.94], [-5.55, 0.66, 44.2], [-3.62, 6.37, 44.09], [-3.62, 6.37, 41.39], [-5.55, 0.66, 41.39], [-5.55, 0.66, 38.65], [-3.62, 6.37, 38.65], [-3.62, 6.37, 35.91], [-5.55, 0.66, 35.91], [-5.6, 0.6, 33.29], [-3.62, 6.38, 33.15], [-7.22, 6.26, 29.6], [-5.5, 0.68, 30.17], [-19.05, 6.37, 46.73], [-1.68, 0.65, 46.94], [-1.69, 0.66, 44.2], [-19.05, 6.37, 44.09], [-19.05, 6.37, 41.39], [-1.69, 0.66, 41.39], [-1.69, 0.66, 38.65], [-19.05, 6.37, 38.65], [-19.05, 6.37, 35.91], [-1.69, 0.66, 35.91], [-1.64, 0.6, 33.29], [-19.06, 6.39, 33.11], [-3.61, 6.37, 30.57], [-1.73, 0.67, 30.17]], "relaxed_positions_A": [[-10.85, 3.53, 6.82], [-13.27, 1.95, 7.48], [-13.27, 6.62, 7.47], [-10.85, 1.08, 8.98], [-10.86, 5.69, 9.1], [-13.26, 3.7, 9.87], [-13.26, 7.52, 11.15], [-10.85, 1.93, 11.82], [-10.85, 4.98, 12.07], [-13.26, 2.63, 13.44], [-13.26, 5.68, 13.68], [-10.85, 0.14, 14.36], [-10.85, 3.95, 15.65], [-13.26, 1.88, 16.32], [-13.26, 6.44, 16.57], [-10.85, 1.17, 17.94], [-10.85, 5.74, 18.18], [-13.26, 3.67, 18.86], [-13.26, 7.47, 20.15], [-10.85, 1.93, 20.82], [-10.85, 4.98, 21.06], [-13.26, 2.63, 22.44], [-13.26, 5.68, 22.68], [-10.88, 0.14, 23.34], [-10.89, 3.83, 24.61], [-13.26, 1.84, 25.27], [-13.26, 6.48, 25.48], [-10.95, 0.98, 27.16], [-10.9, 5.59, 26.96], [-13.26, 3.82, 27.63], [-6.03, 3.53, 6.82], [-8.44, 1.95, 7.48], [-8.45, 6.62, 7.47], [-6.03, 1.08, 8.98], [-6.04, 5.69, 9.1], [-8.44, 3.7, 9.87], [-8.44, 7.52, 11.15], [-6.03, 1.93, 11.82], [-6.03, 4.98, 12.07], [-8.44, 2.63, 13.44], [-8.44, 5.68, 13.68], [-6.03, 0.14, 14.36], [-6.03, 3.95, 15.65], [-8.44, 1.88, 16.32], [-8.44, 6.44, 16.57], [-6.03, 1.17, 17.94], [-6.03, 5.74, 18.18], [-8.44, 3.67, 18.86], [-8.44, 7.47, 20.15], [-6.03, 1.93, 20.82], [-6.03, 4.98, 21.06], [-8.44, 2.63, 22.44], [-8.44, 5.68, 22.68], [-6.07, 0.11, 23.36], [-6.07, 3.89, 24.67], [-8.46, 1.87, 25.37], [-8.49, 6.53, 25.52], [-5.99, 1.04, 27.13], [-6.11, 5.68, 27.04], [-8.59, 3.86, 27.57], [-1.21, 3.53, 6.82], [-3.62, 1.95, 7.48], [-3.63, 6.62, 7.47], [-1.21, 1.08, 8.98], [-1.21, 5.69, 9.1], [-3.62, 3.7, 9.87], [-3.61, 7.52, 11.15], [-1.21, 1.93, 11.82], [-1.21, 4.98, 12.07], [-3.62, 2.63, 13.44], [-3.62, 5.68, 13.68], [-1.21, 0.14, 14.36], [-1.21, 3.95, 15.65], [-3.62, 1.88, 16.32], [-3.62, 6.44, 16.57], [-1.21, 1.17, 17.94], [-1.21, 5.74, 18.18], [-3.62, 3.67, 18.86], [-3.62, 7.47, 20.15], [-1.21, 1.93, 20.82], [-1.21, 4.98, 21.06], [-3.62, 2.63, 22.44], [-3.62, 5.68, 22.68], [-1.16, 0.11, 23.36], [-1.16, 3.89, 24.67], [-3.62, 1.96, 25.48], [-3.62, 6.53, 25.54], [-1.24, 1.04, 27.13], [-1.12, 5.68, 27.03], [-3.62, 4.07, 27.8], [-15.67, 3.53, 6.82], [-18.09, 1.95, 7.48], [-18.09, 6.62, 7.47], [-15.68, 1.08, 8.98], [-15.68, 5.69, 9.1], [-18.09, 3.7, 9.87], [-18.08, 7.52, 11.15], [-15.67, 1.93, 11.82], [-15.67, 4.98, 12.07], [-18.09, 2.63, 13.44], [-18.09, 5.68, 13.68], [-15.67, 0.14, 14.36], [-15.67, 3.95, 15.65], [-18.09, 1.88, 16.32], [-18.09, 6.44, 16.57], [-15.67, 1.17, 17.94], [-15.67, 5.74, 18.18], [-18.09, 3.67, 18.86], [-18.09, 7.47, 20.15], [-15.67, 1.93, 20.82], [-15.67, 4.98, 21.06], [-18.09, 2.63, 22.44], [-18.09, 5.68, 22.68], [-15.64, 0.14, 23.34], [-15.63, 3.83, 24.61], [-18.06, 1.87, 25.37], [-18.04, 6.53, 25.52], [-15.58, 0.98, 27.16], [-15.62, 5.59, 26.96], [-17.93, 3.86, 27.57], [-15.19, 2.54, 46.74], [-17.12, 4.44, 46.96], [-17.12, 4.44, 44.22], [-15.2, 2.54, 44.11], [-15.19, 2.54, 41.41], [-17.12, 4.44, 41.41], [-17.12, 4.44, 38.67], [-15.19, 2.54, 38.67], [-15.19, 2.54, 35.93], [-17.12, 4.44, 35.93], [-17.13, 4.53, 33.15], [-15.17, 2.53, 33.13], [-19.05, 2.43, 30.72], [-17.31, 4.43, 30.41], [-11.33, 2.54, 46.74], [-13.26, 4.44, 46.96], [-13.26, 4.44, 44.22], [-11.34, 2.54, 44.11], [-11.33, 2.54, 41.41], [-13.26, 4.44, 41.41], [-13.26, 4.44, 38.67], [-11.33, 2.54, 38.67], [-11.33, 2.54, 35.93], [-13.26, 4.44, 35.93], [-13.26, 4.54, 33.12], [-11.35, 2.53, 33.13], [-15.19, 2.63, 30.54], [-13.27, 4.73, 30.44], [-7.47, 2.54, 46.74], [-9.4, 4.44, 46.96], [-9.41, 4.44, 44.22], [-7.48, 2.54, 44.11], [-7.48, 2.54, 41.41], [-9.41, 4.44, 41.41], [-9.41, 4.44, 38.67], [-7.48, 2.54, 38.67], [-7.48, 2.54, 35.93], [-9.41, 4.44, 35.93], [-9.4, 4.53, 33.15], [-7.5, 2.51, 33.26], [-11.33, 2.62, 30.54], [-9.22, 4.42, 30.41], [-3.61, 2.54, 46.74], [-5.54, 4.44, 46.96], [-5.55, 4.44, 44.22], [-3.62, 2.54, 44.11], [-3.62, 2.54, 41.41], [-5.55, 4.44, 41.41], [-5.55, 4.44, 38.67], [-3.62, 2.54, 38.67], [-3.62, 2.54, 35.93], [-5.55, 4.44, 35.93], [-5.58, 4.46, 33.16], [-3.62, 2.48, 33.31], [-7.48, 2.43, 30.72], [-5.45, 4.3, 30.43], [-19.05, 2.54, 46.74], [-1.68, 4.44, 46.96], [-1.69, 4.44, 44.22], [-19.05, 2.54, 44.11], [-19.05, 2.54, 41.41], [-1.69, 4.44, 41.41], [-1.69, 4.44, 38.67], [-19.05, 2.54, 38.67], [-19.05, 2.54, 35.93], [-1.69, 4.44, 35.93], [-1.66, 4.46, 33.16], [-19.03, 2.51, 33.26], [-3.62, 2.41, 30.79], [-1.79, 4.3, 30.43], [-15.19, 6.34, 46.74], [-17.12, 0.63, 46.96], [-17.12, 0.64, 44.22], [-15.2, 6.34, 44.11], [-15.19, 6.35, 41.41], [-17.12, 0.64, 41.41], [-17.12, 0.64, 38.67], [-15.19, 6.35, 38.67], [-15.19, 6.35, 35.93], [-17.12, 0.64, 35.93], [-17.1, 0.57, 33.08], [-15.19, 6.39, 33.18], [-0.09, 6.22, 29.5], [-17.09, 0.73, 30.05], [-11.33, 6.34, 46.74], [-13.26, 0.63, 46.96], [-13.26, 0.64, 44.22], [-11.34, 6.34, 44.11], [-11.33, 6.35, 41.41], [-13.26, 0.64, 41.41], [-13.26, 0.64, 38.67], [-11.33, 6.35, 38.67], [-11.33, 6.35, 35.93], [-13.26, 0.64, 35.93], [-13.26, 0.59, 33.29], [-11.34, 6.39, 33.18], [-15.44, 6.12, 29.53], [-13.26, 1.21, 29.4], [-7.47, 6.34, 46.74], [-9.4, 0.63, 46.96], [-9.41, 0.64, 44.22], [-7.48, 6.34, 44.11], [-7.48, 6.35, 41.41], [-9.41, 0.64, 41.41], [-9.41, 0.64, 38.67], [-7.48, 6.35, 38.67], [-7.48, 6.35, 35.93], [-9.41, 0.64, 35.93], [-9.42, 0.57, 33.08], [-7.47, 6.35, 33.2], [-11.1, 6.13, 29.53], [-9.43, 0.72, 30.06], [-3.61, 6.34, 46.74], [-5.54, 0.63, 46.96], [-5.55, 0.64, 44.22], [-3.62, 6.34, 44.11], [-3.62, 6.35, 41.41], [-5.55, 0.64, 41.41], [-5.55, 0.64, 38.67], [-3.62, 6.35, 38.67], [-3.62, 6.35, 35.93], [-5.55, 0.64, 35.93], [-5.6, 0.59, 33.21], [-3.62, 6.35, 33.19], [-7.16, 6.23, 29.51], [-5.53, 0.64, 30.28], [-19.05, 6.34, 46.74], [-1.68, 0.63, 46.96], [-1.69, 0.64, 44.22], [-19.05, 6.34, 44.11], [-19.05, 6.35, 41.41], [-1.69, 0.64, 41.41], [-1.69, 0.64, 38.67], [-19.05, 6.35, 38.67], [-19.05, 6.35, 35.93], [-1.69, 0.64, 35.93], [-1.64, 0.59, 33.21], [-19.06, 6.35, 33.2], [-3.62, 6.33, 30.59], [-1.7, 0.64, 30.28]], "largest_force_eV_per_A": 0.065}, "run_times": ["structure search with the learned potential PET-MAD and D3 (260 atoms): 259 s on 16 vCPUs (AMD EPYC).", "r²SCAN+rVV10 potentials and edges of a bulk crystal in our DFT code, 2 runs (2 to 12 atoms): 5 to 6 s each on 16 vCPUs (AMD EPYC).", "HSE06 band edges of a bulk crystal in our DFT code, 2 runs (2 to 12 atoms): 6 to 10 s each on 16 vCPUs (AMD EPYC).", "r²SCAN+rVV10 relaxation of a slab in our DFT code, 3 runs (120 to 260 atoms): 167 to 3,984 s each on 16 vCPUs (AMD EPYC, Intel Xeon).", "r²SCAN+rVV10 single point of a slab in our DFT code (260 atoms): 527 s on 60 vCPUs (AMD EPYC).", "r²SCAN+rVV10 single point of a slab in our DFT code, 2 runs (120 to 140 atoms): 176 to 228 s each on 16 vCPUs (AMD EPYC, Intel Xeon)."]}